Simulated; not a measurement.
{"material": "P-3c1 Mg₄Ta₂O₉(0001) on P6₃/mmc LiNbO₂(0001)", "family": "junctions of semiconductors and insulators", "design": {"substrate": "LiNbO2", "film": "Mg4Ta2O9", "fit": 1}, "method": "One abrupt interface between two stoichiometric slabs in vacuum, at 0 K, with the film strained to the substrate. Indices are on the axes of each space group's standard setting. Each crystal was relaxed beforehand in r²SCAN+rVV10 in VASP. The learned potential PET-MAD ranked its faces and endings, and with D3 chose the arrangement, and but for magnetic metals and some other magnets set the film's thinning and inner displacements and each slab's far face, which DFT holds as they are. r²SCAN+rVV10 in our DFT code (PAW, 480 eV, dipole correction) relaxed up to 6 Å on each side of the interface, and the same atoms of each slab alone, for up to three pairs of endings. The values are those of the pair with the highest work of separation less the cost of its two cuts, which is the potential's less what the bare slabs gain in DFT. Band edges are those of the unstrained bulk crystals in HSE06, plus any spin–orbit shift from r²SCAN in VASP, lined up by the atoms' potentials in each slab's middle, and followed to the interface along any field there.", "check_against_measurements": {"summary": "The valence offsets were compared with published measurements on 103 pairs, whatever face was measured, and the conduction offsets on 40, many of them derived from measured gaps. They were 0.91 and 0.93 eV off (root mean square). Half of the valence offsets were within 0.38 eV, but 19 missed by over 1 eV, and the worst by 3.9 eV. Sorted afterwards, those with a face that is said to be made neutral by a partly filled plane, or with a warning of a field, did no better than predicting no change, and those with a gap of over 6 eV were about 1.2 eV off. The work and the dipole are unchecked. About a fifth of the library was added after this comparison: most of its magnets, ordered alloys and semimetals, every crystal of over 24 atoms, and those with Pr, Nd or a noble gas.", "properties": {"valence offset": {"bar": "missed, with a mean error in a change of 0.92 eV, against a bar of 0.35 and 1.76 for predicting no change", "least_change_taken_as_resolved": "0.95 eV"}, "conduction offset": {"bar": "missed, with a mean error in a change of 0.70 eV, against a bar of 0.35 and 1.42 for predicting no change", "least_change_taken_as_resolved": "0.95 eV"}}}, "warnings": ["Only those faces of Mg₄Ta₂O₉ that have small cells were tried, so it may have one of lower energy.", "Nothing tests how far the two crystals would react in time, or whether this interface could be grown. Other faces, endings or oxygen contents can give very different values."], "caution": "Some of these results are doubtful; see the notes after them.", "substrate": {"formula": "LiNbO2", "space_group": "P6_3/mmc", "lattice_lengths_A": [2.896, 2.896, 10.366], "face": "(0001)", "cells_in_the_ending": 2, "outer_planes_before_relaxing": "Li, O₂ at 1.3 Å, Nb₂ at 2.6 Å", "on_the_relaxed_bare_face": "each element's outermost atom lies at a depth of 0.0 Å for Li, 0.9 Å for O and 2.2 Å for Nb", "hse06_gap_eV": 2.36, "r2scan_rvv10_gap_without_spin_orbit_coupling_eV": 1.85, "spin_orbit_coupling_included": true, "bare_ionisation_energy_eV": 1.78, "bare_electron_affinity_eV": -0.58}, "film": {"formula": "Mg4Ta2O9", "space_group": "P-3c1", "lattice_lengths_A": [5.135, 5.135, 13.96], "face": "(0001)", "cells_in_the_ending": 1, "outer_planes_before_relaxing": "Mg, O₃ at 1.0 Å, Ta at 1.8 Å, Mg at 2.4 Å", "on_the_relaxed_bare_face": "each element's outermost atom lies at a depth of 0.0 Å for Mg, 0.4 Å for O and 1.3 Å for Ta", "note": "The lattice lengths are the unstrained crystal's, and the bare levels the strained film's.", "hse06_gap_eV": 5.89, "r2scan_rvv10_gap_without_spin_orbit_coupling_eV": 4.82, "spin_orbit_coupling_included": true, "bare_ionisation_energy_eV": 5.94, "bare_electron_affinity_eV": 0.06}, "fit": "2 cells of Mg₄Ta₂O₉(0001) on 6 of LiNbO₂(0001), with [11-20] along [01-10], in 43.6 Å² and 186 atoms; the film is strained by −2.3% and −2.3% in the plane and +1.6% along its normal", "values": {"valence_offset_eV": -3.16, "conduction_offset_eV": 0.37, "work_of_separation_J_per_m2": 2.57, "shortest_distance_across_A": 1.96, "interface_dipole_eV": 1.0, "alignment": "straddling (type I), with the lower conduction edge in LiNbO₂ and the higher valence edge in LiNbO₂"}, "standard_errors": {}, "definitions": {"valence_offset_eV": "The film's valence edge less the substrate's.", "conduction_offset_eV": "The film's conduction edge less the substrate's.", "work_of_separation_J_per_m2": "The energy to part the interface into two relaxed slabs, with the film still strained.", "shortest_distance_across_A": "The shortest distance between an atom of the substrate and one of the film.", "interface_dipole_eV": "How far joining raises the film's levels against the substrate's, from where a common vacuum level puts them."}, "search": ["the learned potential PET-MAD, with D3's dispersion, relaxed 32 placings, and has a work of separation of 2.74 J/m² for this one", "LiNbO₂(0001) is made neutral by a partly filled outer plane, and ends, before relaxing and in 2 cells of its face, in Li, O₂ at 1.3 Å, Nb₂ at 2.6 Å", "Mg₄Ta₂O₉ ends, before relaxing and in one cell of its face, in Mg, O₃ at 1.0 Å, Ta at 1.8 Å, Mg at 2.4 Å"], "other_endings": [], "bonding": "shortest distance across 1.96 Å (O–Li, the film's atom first); contacts within 1.17 times their covalent radii and 0.7 Å of both atoms' shortest: O–Li 20.7 per nm² at 1.96–2.22 Å, Mg–O 13.8 per nm² at 2.21–2.29 Å, Ta–Li 2.3 per nm² at 2.50 Å, Mg–Li 4.6 per nm² at 2.63–2.65 Å", "structure": {"cell_A": [[-4.344, -2.508, 0.0], [4.344, -7.524, 0.0], [0.0, 0.0, 56.0]], "symbols": "Li O O Nb Nb O O Li Li O O Nb Nb O O Li Li O O Nb Nb O O Li Li O O Nb Nb O O Li Li O O Nb Nb O O Li Li O O Nb Nb O O Li Li O O Nb Nb O O Li Li O O Nb Nb O O Li Li O O Nb Nb O O Li Li O O Nb Nb O O Li Li O O Nb Nb O O Li Li O O Nb Nb O O Li Mg O O O Ta Mg O O O Mg Ta O O O Mg Mg O O O Ta Mg O O O Mg Ta O O O Mg Mg O O O Ta Mg O O O Mg Ta O O O Mg Mg O O O Ta Mg O O O Mg Ta O O O Mg Mg O O O Ta Mg O O O Mg Ta O O O Mg Mg O O O Ta Mg O O O Mg Ta O O O Mg", "substrate_atoms": 96, "positions_from_the_learned_potential_A": [[-1.4, -7.5, 7.53], [1.48, -4.16, 8.37], [-0.02, -6.7, 8.44], [-0.01, -3.35, 9.69], [-1.44, -5.85, 9.75], [1.44, -4.19, 11.03], [0.02, -6.68, 11.07], [2.9, -5.02, 12.3], [0.01, -5.01, 12.3], [0.0, -3.34, 13.57], [-1.45, -5.85, 13.57], [1.45, -4.18, 14.89], [0.0, -6.69, 14.89], [0.0, -3.34, 16.22], [-1.45, -5.85, 16.22], [-1.45, -7.52, 17.48], [0.0, -5.02, 17.48], [1.45, -4.18, 18.75], [0.0, -6.69, 18.75], [0.0, -3.34, 20.08], [-1.45, -5.85, 20.08], [1.45, -4.18, 21.4], [0.0, -6.69, 21.4], [2.9, -5.03, 22.65], [-0.0, -5.01, 22.64], [0.0, -3.33, 23.91], [-1.45, -5.85, 23.88], [1.45, -4.18, 25.21], [-0.01, -6.69, 25.21], [0.03, -3.34, 26.56], [-1.48, -5.83, 26.54], [-0.01, -5.02, 27.53], [-2.85, -4.99, 7.53], [0.03, -1.66, 8.37], [-1.47, -4.19, 8.44], [-1.46, -0.84, 9.69], [-2.88, -3.34, 9.75], [-0.01, -1.68, 11.03], [-1.43, -4.17, 11.07], [1.45, -2.51, 12.3], [-1.44, -2.5, 12.3], [-1.45, -0.84, 13.57], [-2.9, -3.34, 13.57], [0.0, -1.67, 14.89], [-1.45, -4.18, 14.89], [-1.45, -0.84, 16.22], [-2.9, -3.34, 16.22], [1.45, -2.51, 17.48], [-1.45, -2.51, 17.48], [0.0, -1.67, 18.75], [-1.45, -4.18, 18.75], [-1.45, -0.84, 20.08], [-2.9, -3.34, 20.08], [0.0, -1.67, 21.4], [-1.45, -4.18, 21.4], [1.44, -2.5, 22.66], [-1.45, -2.5, 22.66], [2.89, -8.36, 23.94], [-2.91, -3.34, 23.92], [-0.01, -1.67, 25.26], [-1.45, -4.18, 25.21], [2.84, -8.36, 26.56], [-2.87, -3.4, 26.55], [-1.48, -2.47, 27.88], [-4.3, -2.49, 7.53], [2.93, -6.67, 8.37], [-2.92, -1.68, 8.44], [1.44, -5.86, 9.69], [0.01, -8.36, 9.75], [2.88, -6.7, 11.03], [-2.88, -1.66, 11.07], [0.0, -0.01, 12.3], [1.46, -7.52, 12.3], [1.45, -5.85, 13.57], [0.0, -8.36, 13.57], [2.9, -6.69, 14.89], [1.45, -9.2, 14.89], [1.45, -5.85, 16.22], [0.0, -8.36, 16.22], [0.0, 0.0, 17.48], [1.45, -7.52, 17.48], [2.9, -6.69, 18.75], [1.45, -9.2, 18.75], [1.45, -5.85, 20.08], [0.0, -8.36, 20.08], [2.9, -6.69, 21.4], [1.45, -9.2, 21.4], [4.34, -7.52, 22.67], [1.46, -7.53, 22.67], [1.46, -5.86, 23.9], [-0.01, -8.37, 23.92], [2.9, -6.69, 25.26], [-2.91, -1.68, 25.26], [1.44, -5.87, 26.56], [0.01, -8.3, 26.55], [-1.42, -7.56, 27.88], [-1.45, -7.51, 48.47], [2.84, -6.8, 47.99], [1.36, -9.08, 48.0], [0.13, -6.65, 47.99], [-0.0, -10.02, 47.12], [1.44, -7.51, 46.6], [1.28, -5.74, 45.64], [0.0, -8.54, 45.63], [3.06, -8.25, 45.63], [-1.45, -7.51, 44.74], [4.34, -7.51, 44.14], [-0.11, -6.69, 43.29], [1.51, -4.27, 43.28], [2.94, -6.56, 43.29], [1.45, -7.52, 42.3], [-1.45, -7.52, 41.88], [0.11, -8.34, 40.89], [2.83, -8.25, 40.89], [1.4, -5.96, 40.89], [0.0, -10.03, 40.05], [1.45, -7.52, 39.41], [3.07, -6.78, 38.54], [0.0, -6.47, 38.54], [1.27, -9.29, 38.54], [-1.45, -7.52, 37.67], [0.0, -10.02, 37.03], [1.52, -5.75, 36.19], [-1.4, -5.95, 36.19], [-0.13, -8.34, 36.19], [1.44, -7.51, 35.2], [-1.45, -7.51, 34.79], [2.82, -6.77, 33.79], [1.39, -9.08, 33.8], [0.12, -6.69, 33.8], [4.34, -7.51, 32.94], [1.45, -7.53, 32.31], [1.28, -5.73, 31.46], [-0.01, -8.55, 31.44], [3.07, -8.25, 31.45], [2.9, -5.02, 30.51], [4.33, -7.52, 29.92], [-0.09, -6.62, 29.03], [1.43, -4.27, 29.03], [2.92, -6.59, 29.1], [1.46, -7.55, 28.12], [-1.45, -2.5, 48.47], [-1.5, -4.3, 47.99], [1.36, -4.06, 48.0], [0.13, -1.64, 47.99], [-0.0, -5.0, 47.12], [-2.9, -5.0, 46.6], [-3.07, -3.24, 45.64], [0.0, -3.52, 45.63], [-1.29, -5.74, 45.63], [-1.45, -2.5, 44.74], [-0.01, -5.01, 44.14], [-0.11, -1.68, 43.29], [-2.83, -1.76, 43.28], [-1.41, -4.06, 43.29], [-2.9, -5.01, 42.3], [-1.45, -2.5, 41.88], [0.11, -3.32, 40.89], [-1.52, -5.74, 40.89], [-2.94, -3.45, 40.89], [0.0, -5.01, 40.05], [-2.9, -5.01, 39.41], [-1.27, -4.27, 38.54], [0.0, -1.46, 38.54], [1.27, -4.28, 38.54], [-1.45, -2.5, 37.67], [0.0, -5.01, 37.03], [-2.82, -3.24, 36.19], [-1.4, -0.93, 36.19], [-0.13, -3.32, 36.19], [-2.9, -5.01, 35.2], [-1.45, -2.5, 34.79], [-1.53, -4.26, 33.79], [1.39, -4.07, 33.8], [0.12, -1.68, 33.8], [-0.01, -5.01, 32.98], [1.43, -2.49, 32.31], [-3.07, -3.23, 31.44], [-0.03, -3.53, 31.47], [-1.29, -5.77, 31.46], [-1.46, -2.49, 30.53], [-0.0, -5.01, 30.03], [-0.11, -1.68, 29.1], [-2.84, -1.75, 29.1], [-1.36, -4.14, 29.03], [1.42, -2.47, 28.12]], "relaxed_positions_A": [[-1.4, -7.5, 7.53], [1.48, -4.16, 8.37], [-0.02, -6.7, 8.44], [-0.01, -3.35, 9.69], [-1.44, -5.85, 9.75], [1.44, -4.19, 11.03], [0.02, -6.68, 11.07], [2.9, -5.02, 12.3], [0.01, -5.01, 12.3], [0.0, -3.34, 13.57], [-1.45, -5.85, 13.57], [1.45, -4.18, 14.89], [0.0, -6.69, 14.89], [0.0, -3.34, 16.22], [-1.45, -5.85, 16.22], [-1.45, -7.52, 17.48], [0.0, -5.02, 17.48], [1.45, -4.18, 18.75], [0.0, -6.69, 18.75], [0.0, -3.34, 20.08], [-1.45, -5.85, 20.08], [1.45, -4.18, 21.4], [0.0, -6.69, 21.4], [2.89, -5.02, 22.66], [-0.0, -5.02, 22.66], [0.0, -3.33, 23.93], [-1.45, -5.85, 23.92], [1.45, -4.18, 25.24], [-0.0, -6.69, 25.24], [0.03, -3.33, 26.59], [-1.47, -5.83, 26.58], [-0.0, -5.02, 27.56], [-2.85, -4.99, 7.53], [0.03, -1.66, 8.37], [-1.47, -4.19, 8.44], [-1.46, -0.84, 9.69], [-2.88, -3.34, 9.75], [-0.01, -1.68, 11.03], [-1.43, -4.17, 11.07], [1.45, -2.51, 12.3], [-1.44, -2.5, 12.3], [-1.45, -0.84, 13.57], [-2.9, -3.34, 13.57], [0.0, -1.67, 14.89], [-1.45, -4.18, 14.89], [-1.45, -0.84, 16.22], [-2.9, -3.34, 16.22], [1.45, -2.51, 17.48], [-1.45, -2.51, 17.48], [0.0, -1.67, 18.75], [-1.45, -4.18, 18.75], [-1.45, -0.84, 20.08], [-2.9, -3.34, 20.08], [0.0, -1.67, 21.4], [-1.45, -4.18, 21.4], [1.44, -2.5, 22.67], [-1.45, -2.5, 22.67], [2.89, -8.36, 23.96], [-2.91, -3.34, 23.94], [-0.01, -1.66, 25.28], [-1.45, -4.17, 25.24], [2.83, -8.36, 26.59], [-2.86, -3.4, 26.58], [-1.48, -2.48, 27.92], [-4.3, -2.49, 7.53], [2.93, -6.67, 8.37], [-2.92, -1.68, 8.44], [1.44, -5.86, 9.69], [0.01, -8.36, 9.75], [2.88, -6.7, 11.03], [-2.88, -1.66, 11.07], [0.0, -0.01, 12.3], [1.46, -7.52, 12.3], [1.45, -5.85, 13.57], [0.0, -8.36, 13.57], [2.9, -6.69, 14.89], [1.45, -9.2, 14.89], [1.45, -5.85, 16.22], [0.0, -8.36, 16.22], [0.0, 0.0, 17.48], [1.45, -7.52, 17.48], [2.9, -6.69, 18.75], [1.45, -9.2, 18.75], [1.45, -5.85, 20.08], [0.0, -8.36, 20.08], [2.9, -6.69, 21.4], [1.45, -9.2, 21.4], [4.34, -7.52, 22.68], [1.45, -7.53, 22.67], [1.46, -5.86, 23.93], [-0.0, -8.37, 23.94], [2.9, -6.69, 25.28], [-2.91, -1.68, 25.28], [1.44, -5.88, 26.59], [0.02, -8.3, 26.58], [-1.43, -7.56, 27.91], [-1.45, -7.52, 48.51], [2.84, -6.81, 48.03], [1.36, -9.08, 48.04], [0.13, -6.66, 48.03], [-0.0, -10.02, 47.16], [1.44, -7.51, 46.64], [1.28, -5.75, 45.68], [-0.0, -8.54, 45.67], [3.06, -8.25, 45.67], [-1.45, -7.52, 44.78], [4.34, -7.52, 44.17], [-0.11, -6.7, 43.33], [1.51, -4.27, 43.32], [2.94, -6.57, 43.33], [1.45, -7.52, 42.34], [-1.45, -7.52, 41.92], [0.11, -8.34, 40.93], [2.83, -8.26, 40.93], [1.4, -5.96, 40.93], [0.0, -10.03, 40.09], [1.45, -7.52, 39.45], [3.07, -6.78, 38.58], [0.0, -6.48, 38.58], [1.27, -9.3, 38.58], [-1.45, -7.52, 37.71], [0.0, -10.03, 37.07], [1.52, -5.76, 36.23], [-1.4, -5.95, 36.23], [-0.13, -8.34, 36.23], [1.44, -7.52, 35.24], [-1.45, -7.52, 34.83], [2.82, -6.77, 33.83], [1.39, -9.09, 33.84], [0.12, -6.7, 33.84], [4.34, -7.52, 32.98], [1.45, -7.53, 32.35], [1.28, -5.73, 31.5], [-0.01, -8.55, 31.48], [3.07, -8.26, 31.48], [2.9, -5.03, 30.55], [4.34, -7.52, 29.95], [-0.09, -6.63, 29.07], [1.44, -4.27, 29.07], [2.92, -6.59, 29.13], [1.46, -7.56, 28.13], [-1.45, -2.5, 48.51], [-1.5, -4.3, 48.03], [1.36, -4.07, 48.04], [0.13, -1.64, 48.03], [-0.0, -5.01, 47.16], [-2.9, -5.01, 46.64], [-3.07, -3.24, 45.68], [-0.0, -3.53, 45.67], [-1.29, -5.74, 45.67], [-1.45, -2.5, 44.78], [-0.01, -5.01, 44.17], [-0.11, -1.68, 43.33], [-2.83, -1.76, 43.32], [-1.41, -4.06, 43.33], [-2.9, -5.01, 42.34], [-1.45, -2.5, 41.92], [0.11, -3.32, 40.93], [-1.52, -5.75, 40.93], [-2.94, -3.45, 40.93], [0.0, -5.01, 40.09], [-2.9, -5.01, 39.45], [-1.27, -4.28, 38.58], [0.0, -1.46, 38.58], [1.27, -4.28, 38.58], [-1.45, -2.5, 37.71], [0.0, -5.01, 37.07], [-2.82, -3.25, 36.23], [-1.4, -0.93, 36.23], [-0.13, -3.32, 36.23], [-2.9, -5.01, 35.24], [-1.45, -2.5, 34.83], [-1.53, -4.26, 33.83], [1.39, -4.07, 33.84], [0.12, -1.68, 33.84], [-0.01, -5.01, 33.02], [1.43, -2.49, 32.35], [-3.07, -3.23, 31.48], [-0.03, -3.53, 31.5], [-1.29, -5.78, 31.5], [-1.46, -2.49, 30.57], [-0.0, -5.01, 30.06], [-0.1, -1.69, 29.14], [-2.84, -1.75, 29.13], [-1.37, -4.14, 29.07], [1.42, -2.47, 28.13]], "largest_force_eV_per_A": 0.022}, "notes_on_the_results": {"warnings": ["Alone, the slab of LiNbO₂ has states deep in its gap, as a face that isn't fully reconstructed does. Its bare levels, the dipole and the work may therefore be far from a real surface's, and so may the line-up where the crystals hardly bond.", "The joined cell has rearranged, moving an atom of Li in LiNbO₂ by 2.9 Å, and another search could end elsewhere."]}, "run_times": ["structure search with the learned potential PET-MAD and D3 (186 atoms): 341 s on 16 vCPUs (AMD EPYC).", "r²SCAN+rVV10 potentials and edges of a bulk crystal in our DFT code, 2 runs (8 to 30 atoms): 8 s each on 16 vCPUs (AMD EPYC).", "HSE06 band edges of a bulk crystal in our DFT code (8 atoms): 5 s on 16 vCPUs (AMD EPYC).", "HSE06 band edges of a bulk crystal in our DFT code (30 atoms): 26 s on 60 vCPUs (AMD EPYC).", "r²SCAN+rVV10 relaxation of a slab in our DFT code, 2 runs (90 to 186 atoms): 55 to 501 s each on 16 vCPUs (Intel Xeon).", "r²SCAN+rVV10 single point of a slab in our DFT code, 2 runs (90 to 186 atoms): 45 to 602 s each on 16 vCPUs (AMD EPYC, Intel Xeon).", "r²SCAN+rVV10 relaxation of a slab in our DFT code (96 atoms): 362 s on 16 vCPUs (AMD EPYC).", "r²SCAN+rVV10 single point of a slab in our DFT code (96 atoms): 158 s on 16 vCPUs (AMD EPYC)."]}